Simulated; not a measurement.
{"step": "MoH(Cp)* → Mo(Cp)* + H*", "abbreviations": {"Cp": "cyclopentadienyl, C5H5"}, "face": "β-Mo₂N(001)", "method": "r²SCAN+rVV10 single points in two plane-wave PAW programs, our DFT code and VASP 6.6.1 (at 600 eV, mostly on its GW or hard potentials, with real-space projectors and from a rough start in RPBE), on a saddle and the minima on its two sides, as rev-vdW-DF2 made them from a learned potential's path. They share the slab of 108 atoms, the k-mesh and the smearing. Both values are without spin, so that they can be compared. rev-vdW-DF2 found no moment at the saddle, though r²SCAN may have a lower, magnetic state. The minima needn't be the lowest states of the reactants and products, and a star marks what is adsorbed. This tests the programs, and says nothing of the functional's own error.", "bonded": {"before": "Mo to 4 Mo and 1 N; H to 1 Mo", "top": "Mo to 4 Mo and 1 N; H to 2 Mo", "after": "Mo to 4 Mo and 1 N; H to 5 Mo"}, "top_above_the_minimum_before_it_eV": {"our DFT code": 0.476, "VASP": 0.476, "difference": "0.000 eV, 0.0% of their mean size"}, "top_above_the_minimum_after_it_eV": {"our DFT code": 0.188, "VASP": 0.188, "difference": "0.000 eV, 0.0% of their mean size"}, "run_times": ["r²SCAN+rVV10 single point on a slab in our DFT code, with a search for lower electronic states, 3 runs (120 atoms): 314 to 441 s each on 16 vCPUs (AMD EPYC, Intel Xeon)."]}